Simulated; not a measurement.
{"material": "P-62m Yb₃Si₅(10-11) on I4/mmm SrO₂(001)", "family": "metals on semiconductors and insulators", "design": {"substrate": "SrO2", "film": "Yb3Si5", "fit": 1}, "method": "One abrupt interface between two stoichiometric slabs in vacuum, at 0 K, with the film strained to the substrate. Indices are on the axes of each space group's standard setting. Each crystal was relaxed beforehand in r²SCAN+rVV10 in VASP. The learned potential PET-MAD ranked its faces and endings, and with D3 chose the arrangement, and but for magnetic metals and some other magnets set the film's thinning and inner displacements and each slab's far face, which DFT holds as they are. r²SCAN+rVV10 in our DFT code (PAW, 480 eV, dipole correction) relaxed up to 6 Å on each side of the interface, and the same atoms of each slab alone, for up to three pairs of endings. The values are those of the pair with the highest work of separation less the cost of its two cuts, which is the potential's less what the bare slabs gain in DFT. Band edges are those of the unstrained bulk crystals in HSE06, plus any spin–orbit shift from r²SCAN in VASP, lined up by the atoms' potentials in each slab's middle, and followed to the interface along any field there.", "check_against_measurements": {"summary": "The barriers were compared with published measurements on 249 pairs, whatever face was measured and with a pair's two barriers related by its measured gap, and were 0.45 eV off for electrons and 0.53 for holes (root mean square), with the largest misses on wide gaps. Their differences between two substrates under one metal beat predicting none, though for electrons only narrowly without the gaps of over 5 eV, but those between two metals on one substrate didn't: they were 0.44 eV off against 0.38, though 70% of those measured at 0.2 eV or more had the right sign. The works were compared with those of 62 pairs, mostly from liquid drops on ceramics or glass and then raised by 28% (the median by which the solid metals' calculated surface energies exceed their liquids' measured surface tensions), and were 0.76 J/m² too high on average, most of all on nitrides, SiC and diamond, and their differences were worse than predicting none (1.04 against 0.54 J/m²). The dipole is unchecked. Where two metals' barriers were calculated to differ by 0.65 eV or more, the measured difference was typically a third of that, so a ranking of metals is the calculation's, and may not hold in real contacts. The 25 electron barriers that were calculated at 0.6 eV or less, with 1.5 eV or more for holes, were 0.5 eV too low on average. About a fifth of the library was added after this comparison: most of its magnets, ordered alloys and semimetals, every crystal of over 24 atoms, and those with Pr, Nd or a noble gas. Eleven electron barriers with those metals, seven of them Cr's, were then 0.77 eV off, or 0.43 without Cr on BN, which was 2.2 eV too low. Three more were stopped unfinished.", "properties": {"electron barrier": {"bar": "missed, with an error in a change of substrate of 0.63 eV, against a bar of 0.40 and 1.31 for predicting no change", "least_change_taken_as_resolved": "0.65 eV"}, "hole barrier": {"bar": "missed, with an error in a change of substrate of 0.80 eV, against a bar of 0.40 and 1.71 for predicting no change", "least_change_taken_as_resolved": "0.8 eV"}}, "failed": {"a barrier's change between two metals on one substrate": "an error of 0.44 eV, against a bar of 0.40 and 0.38 for predicting no change", "work of separation": "an error in a change of 1.04 J/m², against a bar of 0.45 and 0.54 for predicting no change"}}, "warnings": ["Nothing tests how far the two crystals would react in time, or whether this interface could be grown. Other faces, endings or oxygen contents can give very different values."], "caution": "Some of these results are doubtful; see the notes after them.", "substrate": {"formula": "SrO2", "space_group": "I4/mmm", "lattice_lengths_A": [3.532, 3.532, 6.64], "face": "(001)", "cells_in_the_ending": 1, "outer_planes_before_relaxing": "O, Sr at 0.7 Å, O at 1.5 Å", "on_the_relaxed_bare_face": "each element's outermost atom lies at a depth of 0.0 Å for O and 0.8 Å for Sr", "hse06_gap_eV": 4.7, "r2scan_rvv10_gap_without_spin_orbit_coupling_eV": 3.46, "spin_orbit_coupling_included": true, "bare_ionisation_energy_eV": 5.97, "bare_electron_affinity_eV": 1.27}, "film": {"formula": "Yb3Si5", "space_group": "P-62m", "lattice_lengths_A": [6.852, 6.852, 4.198], "face": "(10-11)", "cells_in_the_ending": 1, "outer_planes_before_relaxing": "Yb, Si at 0.6 Å, Yb at 1.1 Å, Si₂ at 1.7 Å", "on_the_relaxed_bare_face": "each element's outermost atom lies at a depth of 0.0 Å for Yb and 0.4 Å for Si", "note": "The lattice lengths are the unstrained crystal's, and the bare levels the strained film's.", "bare_work_function_eV": 2.86}, "fit": "1 cell of Yb₃Si₅(10-11) on 4 of SrO₂(001), with [1-210] along [100], in 49.9 Å² and 104 atoms; the film is strained by +3.1% and −2.8% in the plane and −0.1% along its normal", "values": {"electron_barrier_eV": 1.83, "hole_barrier_eV": 2.87, "work_of_separation_J_per_m2": 4.79, "shortest_distance_across_A": 1.63, "interface_dipole_eV": -0.24}, "standard_errors": {}, "definitions": {"electron_barrier_eV": "The substrate's conduction edge less the Fermi level.", "hole_barrier_eV": "The Fermi level less the substrate's valence edge.", "work_of_separation_J_per_m2": "The energy to part the interface into two relaxed slabs, with the film still strained.", "shortest_distance_across_A": "The shortest distance between an atom of the substrate and one of the film.", "interface_dipole_eV": "How far joining raises the film's levels against the substrate's, from where a common vacuum level puts them."}, "search": ["the learned potential PET-MAD, with D3's dispersion, relaxed 30 placings of 3 pairs of endings, and has a work of separation of 3.42 J/m² for this one", "SrO₂ ends, before relaxing and in one cell of its face, in O, Sr at 0.7 Å, O at 1.5 Å", "Yb₃Si₅ ends, before relaxing and in one cell of its face, in Yb, Si at 0.6 Å, Yb at 1.1 Å, Si₂ at 1.7 Å", "the potential has no spin, and was given Ca in place of Yb"], "other_endings": ["in the same DFT with Yb₃Si₅ ending in Si₂, Yb at 0.6 Å, Si₂ at 1.2 Å, Yb at 1.8 Å, which ranks 1.19 J/m² behind: electron barrier 1.21 eV, hole barrier 3.50 eV, dipole +1.87 eV and work of separation 3.58 J/m², with a bare work function of 4.34 eV for Yb₃Si₅ and Si–O nearest across (its joined cell's furthest atom, of O, moved 2.45 Å; less sure, for a rearranged joined cell and the start of a reaction or of mixing)"], "bonding": "shortest distance across 1.63 Å (Si–O, the film's atom first); contacts within 1.17 times their covalent radii and 0.7 Å of both atoms' shortest: Si–O 8.0 per nm² at 1.63–1.87 Å, Yb–O 8.0 per nm² at 2.13–2.31 Å", "structure": {"cell_A": [[-7.063, 0.0, 0.0], [-3.532, -7.063, 0.0], [0.0, 0.0, 46.08]], "symbols": "O Sr O O Sr O O Sr O O Sr O O Sr O O Sr O O Sr O O Sr O O Sr O O Sr O O Sr O O Sr O O Sr O O Sr O O Sr O O Sr O O Sr O O Sr O O Sr O O Sr O O Sr O O Sr O O Sr O O Sr O Si Si Yb Si Si Yb Si Yb Si Si Yb Si Si Yb Si Yb Si Si Yb Si Si Yb Si Yb Si Si Yb Si Si Yb Si Yb", "substrate_atoms": 72, "positions_from_the_learned_potential_A": [[-3.54, -0.01, 6.63], [-5.3, -1.77, 7.42], [-3.53, -0.01, 8.13], [-5.31, -1.76, 9.98], [-7.07, -3.53, 10.73], [-5.3, -1.77, 11.47], [-7.06, -3.53, 13.29], [-5.3, -1.77, 14.04], [-7.06, -3.53, 14.79], [-5.3, -1.77, 16.61], [-7.06, -3.53, 17.36], [-5.3, -1.77, 18.11], [-7.06, -3.53, 19.93], [-5.3, -1.77, 20.6], [-7.08, -3.6, 21.42], [-5.28, -1.74, 23.24], [-7.09, -3.48, 23.82], [-5.44, -1.82, 24.76], [-0.0, -0.01, 6.63], [-1.77, -1.77, 7.42], [-7.07, -0.01, 8.13], [-1.78, -1.76, 9.98], [-3.54, -3.53, 10.73], [-1.77, -1.77, 11.47], [-3.53, -3.53, 13.29], [-1.77, -1.77, 14.04], [-3.53, -3.53, 14.79], [-1.77, -1.77, 16.61], [-3.53, -3.53, 17.36], [-1.77, -1.77, 18.11], [-3.53, -3.53, 19.93], [-1.77, -1.76, 20.76], [-3.51, -3.6, 21.44], [-1.76, -1.77, 23.53], [-3.5, -3.47, 23.92], [-3.64, -0.39, 26.35], [-3.54, -3.54, 6.63], [-5.3, -5.3, 7.42], [-3.53, -3.54, 8.13], [-5.31, -5.29, 9.98], [-7.07, -7.06, 10.73], [-5.3, -5.3, 11.47], [-3.53, 0.0, 13.29], [-5.3, -5.3, 14.04], [-3.53, 0.0, 14.79], [-5.3, -5.3, 16.61], [-3.53, 0.0, 17.36], [-5.3, -5.3, 18.11], [-3.53, 0.0, 19.93], [-5.29, -5.3, 20.57], [-7.09, -6.99, 21.43], [-5.29, -5.24, 23.44], [-3.51, -0.04, 23.83], [-5.31, -5.23, 24.93], [-7.07, -3.54, 6.63], [-8.83, -5.3, 7.42], [-7.07, -3.54, 8.13], [-8.84, -5.29, 9.98], [-3.54, -7.06, 10.73], [-8.83, -5.3, 11.47], [0.0, 0.0, 13.29], [-8.83, -5.3, 14.04], [0.0, 0.0, 14.79], [-8.83, -5.3, 16.61], [0.0, 0.0, 17.36], [-8.83, -5.3, 18.11], [0.0, 0.0, 19.93], [-8.83, -5.3, 20.5], [-3.5, -7.0, 21.43], [-8.82, -5.3, 24.3], [-0.07, -0.07, 23.89], [-3.17, -3.23, 26.56], [-4.25, -5.62, 39.45], [-6.55, -5.64, 39.42], [-5.36, -2.97, 38.94], [-6.47, -0.16, 38.42], [-4.13, -0.29, 38.36], [-8.9, -4.44, 37.9], [-7.68, -1.77, 37.26], [-5.37, -6.18, 36.57], [-4.14, -3.3, 36.11], [-6.49, -3.35, 36.03], [-5.31, -0.62, 35.49], [-2.95, -4.91, 34.92], [-7.67, -5.0, 34.87], [-1.79, -2.15, 34.31], [-4.17, -6.51, 33.75], [-5.32, -3.8, 33.18], [-4.1, -0.93, 32.66], [-6.46, -1.02, 32.59], [-8.8, -5.33, 32.03], [-2.94, -2.58, 31.48], [-7.64, -2.64, 31.39], [-5.3, -6.85, 30.89], [-4.17, -4.14, 30.25], [-5.32, -1.44, 29.68], [-7.55, -5.48, 29.14], [-9.97, -5.81, 29.23], [-1.84, -2.87, 28.58], [-2.93, -0.14, 27.97], [-0.52, -0.23, 27.75], [-5.13, -4.58, 27.18], [-4.21, -1.94, 26.93], [-8.88, -5.64, 26.43]], "relaxed_positions_A": [[-3.54, -0.01, 6.63], [-5.3, -1.77, 7.42], [-3.53, -0.01, 8.13], [-5.31, -1.76, 9.98], [-7.07, -3.53, 10.73], [-5.3, -1.77, 11.47], [-7.06, -3.53, 13.29], [-5.3, -1.77, 14.04], [-7.06, -3.53, 14.79], [-5.3, -1.77, 16.61], [-7.06, -3.53, 17.36], [-5.3, -1.77, 18.11], [-7.06, -3.53, 19.93], [-5.28, -1.76, 20.82], [-7.08, -3.62, 21.42], [-5.26, -1.67, 23.28], [-6.96, -3.37, 23.95], [-5.59, -2.75, 26.01], [-0.0, -0.01, 6.63], [-1.77, -1.77, 7.42], [-7.07, -0.01, 8.13], [-1.78, -1.76, 9.98], [-3.54, -3.53, 10.73], [-1.77, -1.77, 11.47], [-3.53, -3.53, 13.29], [-1.77, -1.77, 14.04], [-3.53, -3.53, 14.79], [-1.77, -1.77, 16.61], [-3.53, -3.53, 17.36], [-1.77, -1.77, 18.11], [-3.53, -3.53, 19.93], [-1.75, -1.77, 20.83], [-3.48, -3.62, 21.42], [-1.72, -1.76, 23.4], [-3.5, -3.4, 23.9], [-3.91, -0.56, 26.25], [-3.54, -3.54, 6.63], [-5.3, -5.3, 7.42], [-3.53, -3.54, 8.13], [-5.31, -5.29, 9.98], [-7.07, -7.06, 10.73], [-5.3, -5.3, 11.47], [-3.53, 0.0, 13.29], [-5.3, -5.3, 14.04], [-3.53, 0.0, 14.79], [-5.3, -5.3, 16.61], [-3.53, 0.0, 17.36], [-5.3, -5.3, 18.11], [-3.53, 0.0, 19.93], [-5.29, -5.28, 20.6], [-7.04, -6.94, 21.4], [-5.26, -5.18, 23.44], [-3.48, -0.02, 23.78], [-5.22, -5.52, 24.91], [-7.07, -3.54, 6.63], [-8.83, -5.3, 7.42], [-7.07, -3.54, 8.13], [-8.84, -5.29, 9.98], [-3.54, -7.06, 10.73], [-8.83, -5.3, 11.47], [0.0, 0.0, 13.29], [-8.83, -5.3, 14.04], [0.0, 0.0, 14.79], [-8.83, -5.3, 16.61], [0.0, 0.0, 17.36], [-8.83, -5.3, 18.11], [0.0, 0.0, 19.93], [-8.82, -5.29, 20.52], [-3.51, -6.94, 21.4], [-8.79, -5.29, 24.33], [-0.01, -0.06, 23.77], [-3.14, -3.29, 26.54], [-4.37, -5.43, 39.15], [-6.66, -5.46, 39.11], [-5.48, -2.79, 38.63], [-6.59, 0.02, 38.11], [-4.24, -0.11, 38.05], [-9.02, -4.25, 37.59], [-7.8, -1.59, 36.95], [-5.48, -6.0, 36.26], [-4.26, -3.12, 35.8], [-6.6, -3.17, 35.72], [-5.43, -0.43, 35.19], [-3.06, -4.72, 34.61], [-7.78, -4.81, 34.56], [-1.9, -1.97, 34.0], [-4.29, -6.32, 33.44], [-5.44, -3.62, 32.87], [-4.21, -0.74, 32.35], [-6.58, -0.83, 32.28], [-8.91, -5.14, 31.72], [-3.06, -2.47, 31.25], [-7.71, -2.55, 31.16], [-5.38, -6.82, 30.66], [-4.39, -4.07, 30.07], [-5.35, -1.29, 29.58], [-7.63, -5.46, 28.98], [-10.13, -5.76, 29.13], [-2.03, -2.9, 28.51], [-3.08, -0.21, 27.89], [-0.63, -0.32, 27.71], [-5.23, -4.72, 27.08], [-4.34, -2.11, 26.84], [-8.99, -5.69, 26.41]], "largest_force_eV_per_A": 0.061}, "notes_on_the_results": {"known_limit": "Against measurements of liquid metals on crystals with a gap, this method's works of separation did worse than predicting no change. They are those of ideal, clean faces, and can be many times the measured ones, above all on diamond, SiC and nitrides. Our DFT code often warns that a k-mesh, which is shifted off Γ, lacks the crystal's symmetry. For 107 bulk crystals with that warning, the HSE06 gaps were within 0.1 eV of VASP's. Its effect on the slabs is untested. ", "warnings": ["The joined cell has rearranged, moving an atom of O in SrO₂ by 3.0 Å, and another search could end elsewhere.", "The crystals have begun to react or mix, and the values include that. These atoms have lost at least half of their shortest bonds to their own crystal, and are bonded to the other: 3 O of SrO₂ (from O to Si) and 1 O of SrO₂ (from O to Yb)."]}, "run_times": ["structure search with the learned potential PET-MAD and D3 (104 atoms): 280 s on 16 vCPUs (AMD EPYC).", "r²SCAN+rVV10 potentials and edges of a bulk crystal in our DFT code (3 atoms): 7 s on 16 vCPUs (Intel Xeon).", "HSE06 band edges of a bulk crystal in our DFT code (3 atoms): 8 s on 16 vCPUs (Intel Xeon).", "r²SCAN+rVV10 relaxation of a slab in our DFT code, 6 runs (32 to 104 atoms): 321 to 4,162 s each on 16 vCPUs (Intel Xeon).", "r²SCAN+rVV10 single point of a slab in our DFT code, 4 runs (32 to 104 atoms): 208 to 2,172 s each on 16 vCPUs (Intel Xeon).", "r²SCAN+rVV10 relaxation of a slab in our DFT code (72 atoms): 151 s on 16 vCPUs (Intel Xeon).", "r²SCAN+rVV10 single point of a slab in our DFT code (72 atoms): 145 s on 16 vCPUs (Intel Xeon)."]}